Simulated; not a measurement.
{"material": "amorphous As₄₇Ge₁₁Se₂₅.₆Te₁₆.₄", "family": "chalcogenide glasses", "design": {"Ge": 11, "As": 47, "Sb": 0, "Si": 0, "Ga": 0, "chalcogens": {"Se": 61, "Te": 39}}, "nominal_atomic_percent": {"As": 47, "Ge": 11, "Se": 25.62, "Te": 16.38}, "method": "One small cell of this glass, which a learned potential quenched from the melt. r²SCAN-D3 in the DFT code relaxed the atoms without spin, in a cell whose volume the potential had set, and HSE06 was run on the result. A gap lies between a cell's highest filled and lowest empty levels at Γ. The gap without tail states leaves about four orbitals per hundred atoms out of each band. The formation energy is from the elements' crystals, with no correction. The quench is many orders of magnitude faster than any real melt's, and the glass has no hydrogen or pores, so a deposited film may be denser or lighter. This composition may crystallise or unmix when it is really melted. In tests r²SCAN-D3 lowered the potential's resting cells by 20 to 75 meV/atom, so the potential's structures are approximate.", "check_against_measurements": "None of these values has been checked against measurements.", "atoms_in_the_cell": {"As": 38, "Ge": 9, "Se": 20, "Te": 13}, "shows_crystalline_order": false, "formation_energy_ev_per_atom": 0.042, "r2scan_gap_ev": 0.857, "r2scan_gap_without_tail_states_ev": 1.37, "hse06_gap_ev": 1.21, "hse06_gap_without_tail_states_ev": 1.753, "relaxation": {"converged": true, "steps": 18, "energy_change_ev": -2.858, "largest_force_left_ev_per_angstrom": 0.052}, "structure_from_the_learned_potential": {"cubic_cell_side_angstrom": 13.425, "positions_angstrom": {"As": [[11.752, 11.003, 10.99], [0.399, 2.312, 4.246], [5.629, 1.888, 10.243], [12.818, 9.486, 2.271], [10.194, 12.786, 10.171], [11.781, 4.744, 0.701], [0.554, 10.779, 0.434], [0.025, 2.232, 6.703], [1.595, 0.294, 6.789], [4.149, 8.635, 7.796], [8.76, 8.585, 9.778], [2.948, 10.823, 7.605], [1.729, 10.163, 9.8], [5.445, 0.146, 6.873], [5.542, 3.648, 1.504], [1.968, 3.286, 0.991], [7.796, 2.224, 5.197], [3.072, 0.296, 1.281], [4.567, 12.256, 8.796], [7.58, 11.768, 4.01], [11.036, 3.688, 3.829], [3.952, 5.507, 11.975], [10.412, 10.323, 1.94], [3.421, 0.896, 9.597], [12.886, 4.355, 11.87], [4.045, 3.244, 13.0], [4.373, 10.198, 1.543], [5.174, 8.812, 10.098], [2.309, 11.455, 2.028], [10.576, 0.325, 3.035], [10.621, 12.562, 0.85], [10.345, 11.518, 4.127], [3.546, 1.736, 7.278], [6.969, 10.279, 9.157], [9.107, 9.519, 12.07], [1.736, 0.176, 4.327], [5.367, 4.071, 9.095], [6.84, 1.457, 1.329]], "Ge": [[10.095, 2.745, 5.937], [0.745, 5.749, 3.856], [8.156, 0.651, 3.376], [11.275, 4.578, 8.872], [10.735, 9.847, 9.061], [8.319, 6.689, 1.098], [12.841, 7.245, 9.317], [3.691, 7.875, 3.625], [7.376, 4.578, 0.144]], "Se": [[3.259, 8.045, 1.295], [13.424, 5.272, 8.132], [12.362, 8.884, 7.664], [9.817, 11.742, 7.996], [4.559, 10.063, 3.997], [12.992, 12.935, 0.644], [11.884, 5.816, 4.57], [11.402, 0.972, 6.799], [10.681, 6.903, 0.641], [0.263, 12.069, 9.995], [0.782, 2.457, 12.528], [7.655, 11.103, 1.777], [5.429, 6.281, 3.996], [10.81, 6.46, 10.319], [3.922, 0.804, 3.505], [7.04, 1.105, 8.422], [3.181, 4.736, 9.832], [1.702, 7.666, 4.909], [2.111, 3.951, 4.603], [9.439, 4.485, 7.426]], "Te": [[6.472, 9.26, 6.778], [8.397, 4.165, 3.487], [0.946, 7.906, 11.27], [7.527, 7.667, 3.463], [3.757, 10.604, 11.434], [6.934, 8.411, 13.017], [6.503, 5.468, 11.158], [11.318, 2.653, 10.573], [5.294, 13.156, 13.392], [8.124, 11.94, 11.606], [8.716, 2.375, 13.155], [0.807, 5.865, 1.176], [13.032, 10.995, 4.37]]}}, "structure_relaxed_by_dft": {"cubic_cell_side_angstrom": 13.425, "positions_angstrom": {"As": [[11.598, 11.348, 10.885], [0.539, 2.37, 4.149], [5.866, 1.727, 10.331], [12.634, 9.478, 2.402], [9.87, 12.843, 9.835], [11.279, 4.463, 0.427], [0.469, 10.701, 0.582], [13.415, 2.332, 6.583], [1.691, 0.526, 6.994], [3.545, 8.606, 8.198], [8.72, 8.436, 9.548], [2.822, 10.985, 7.714], [1.478, 10.474, 9.765], [5.376, 0.207, 6.87], [5.751, 3.524, 1.447], [2.133, 3.387, 1.215], [7.798, 2.411, 4.97], [2.988, 0.245, 1.471], [4.648, 12.241, 8.847], [7.644, 11.932, 4.193], [11.169, 3.718, 3.736], [3.923, 5.763, 11.92], [10.356, 10.519, 1.72], [3.6, 0.902, 9.768], [13.005, 4.261, 11.944], [4.044, 3.441, 13.028], [4.319, 10.212, 1.662], [4.906, 8.845, 10.238], [2.228, 11.398, 2.198], [10.501, 0.615, 2.694], [10.706, 12.767, 0.566], [10.379, 11.829, 3.857], [3.669, 1.93, 7.491], [6.788, 9.917, 8.851], [9.058, 9.411, 11.781], [1.701, 0.184, 4.526], [5.554, 3.961, 9.276], [7.035, 1.426, 0.961]], "Ge": [[10.151, 2.696, 5.791], [0.769, 5.689, 3.986], [8.065, 0.731, 3.176], [11.558, 4.508, 8.804], [10.717, 9.872, 9.027], [8.205, 6.776, 0.997], [13.143, 7.099, 9.518], [3.596, 7.78, 3.671], [7.446, 4.631, 0.042]], "Se": [[3.161, 8.088, 1.352], [0.242, 5.305, 8.036], [12.545, 8.814, 7.918], [9.788, 11.645, 7.719], [4.554, 9.91, 4.114], [13.097, 12.935, 0.821], [11.945, 5.778, 4.716], [11.458, 0.875, 6.66], [10.577, 6.823, 0.516], [0.035, 12.4, 9.715], [0.605, 2.386, 13.088], [7.686, 10.766, 2.204], [5.169, 6.067, 4.097], [11.073, 6.221, 10.399], [3.91, 0.626, 3.703], [7.085, 1.122, 8.277], [3.302, 4.741, 9.838], [1.614, 7.676, 4.968], [2.189, 3.977, 4.826], [9.646, 4.351, 7.448]], "Te": [[5.896, 8.104, 7.132], [8.604, 4.423, 3.491], [1.434, 7.486, 11.384], [6.95, 7.801, 3.133], [3.556, 10.809, 11.488], [6.947, 8.609, 13.018], [6.586, 5.644, 11.106], [12.069, 2.441, 10.271], [5.238, 13.17, 0.184], [7.967, 11.807, 11.373], [9.385, 3.213, 12.495], [0.923, 5.737, 1.37], [12.705, 10.783, 4.601]]}}, "run_times": ["a learned potential's quench at 0.5 K/ps in LAMMPS, 4 melts to a run, 4 runs (399 to 401 atoms): 7,235 to 7,463 s each on 4 vCPUs (AMD EPYC).", "a learned potential's quench of 6 small cells in LAMMPS (81 atoms): 299 s on 4 vCPUs (AMD EPYC).", "r²SCAN-D3 relaxation, 6 runs (80 to 82 atoms): 138 to 464 s each on 16 vCPUs (AMD EPYC, Intel Xeon).", "r²SCAN-D3 single point, 6 runs (80 to 82 atoms): 11 to 21 s each on 16 vCPUs (AMD EPYC, Intel Xeon).", "HSE06 single point, 6 runs (80 to 82 atoms): 37 to 116 s each on 16 vCPUs (AMD EPYC, Intel Xeon)."]}